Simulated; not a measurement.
{"property": "binding of a point defect to a dislocation", "host": "Ir", "host_structure": "fcc", "dislocation": "1/2⟨110⟩ 60° dislocation", "burgers_vector": "1/2⟨110⟩, 2.71 Å long", "line": "⟨110⟩", "glide_plane": "{111}", "defect": "interstitial O", "series": ["Interstitials at the 1/2⟨110⟩ 60° dislocation in Ir, by defect", "Interstitial O at the dislocations of Ir, by dislocation", "Interstitial O at the 1/2⟨110⟩ 60° dislocation in fcc elements, by host"], "definition": "The defect's energy in the perfect crystal less that at its best place found at the core, each over the same cell without it, so that a positive value means attraction. The defect is defined by the atoms added and removed, and may take any shape.", "cell": "A periodic cell of 630 atoms, 8.1 Å long along the line, has two straight dislocations of opposite sign. Each lies 24 Å from the nearest other, and the cell was strained to cancel its mean normal stresses across the line, which leaves shear stresses of up to 2.5 GPa. Like dislocations repeat every 41 Å on a glide plane, which makes a split or spread core narrower than a lone one. One dislocation takes the defect.", "method": "Plane-wave PAW DFT in our DFT code, at 0 K, with no vibrations or spin–orbit coupling. Every run has a cutoff of 330 eV (the middle of its fade, and below the program's default for many elements), with our DFT code's larger frozen core for Ir, and Gaussian smearing of 0.25 eV. PBEsol relaxed the structures, at its own lattice. The values in r²SCAN and RPBE are single points on those, scaled to each one's own volume. Each supercell's energy follows our DFT code's search for lower electronic states, magnetic ones included. The reference is a perfect supercell of 243 atoms with the same length along the line. Forces are under 0.02 eV/Å, with the atoms over 11 Å across the line from the defect held, on a 1×1×2 k-mesh that is shifted by a quarter step. Half-shifted meshes of 2×2×8 and 3×3×8 in the two cells, run from the same moments with no new search, change PBEsol's binding by +0.01 eV, which is added to each method's value. They also decide between places within 0.08 eV.", "search": "At the core the learned potential PET-MAD made 72 relaxations, from unlike hollows and other places and from random leaps. DFT relaxed 3 structures: the lowest of those. The perfect crystal was searched likewise, with 1 in DFT.", "known_errors": "This kind of calculation narrowly missed its check against measurements. r²SCAN gave 9 of 13 bindings within a factor of 1.5 (median error 18%), while H in Al, N in Fe, O in Ta and Ag in Al were 36 to 70% too weak. Differences between like cases had 13 of 16 signs right, but a median error of 53%, where 50% was allowed. That covers only the hosts Al, Fe, Ni, Cu, Ag, Ta and W. In a test with embedded-atom potentials, this cell bound a vacancy 15% more strongly in Al and 26% more strongly in Cu than a cell over twice as wide. In 5 DFT repeats, a line at least half as long again changed the binding by 0.015 eV (3%) on average. In 11 random cases, a search twice as wide and from another seed changed none by over 0.03 eV (3%). On nine bindings in Al, Cu, Mo and W, eight of them in smaller cells, r²SCAN in VASP differed by 0.012 eV (2%) on average, and by at most 0.035 eV (9%). On 27 in Al, Nb and Ta it differed by 0.029 eV (4%) on average, and most for Fe, whose moments differed too: by 0.12 eV (14%) in Ta, and by 0.23 eV in Nb, where our DFT code found no binding. In 58 tests of r²SCAN, PBEsol and RPBE on small cells, these settings gave forces within 0.5% of those at 600 eV with the default cores.", "binding_energy_eV": {"PBEsol": 1.95, "r²SCAN": 1.92, "RPBE": 1.83}, "agreement": "All find attraction. They span 0.12 eV, or 6% of their mean size.", "by_place": {"about": "PBEsol's binding at each unlike place that it relaxed, on the relaxations' mesh, plus the finer meshes' change of the best place's binding. So the other rows can be 0.1 eV off.", "columns": ["x from the core's middle (Å)", "y", "the clean site's volume (% over the crystal's)", "nearest atoms", "binding (eV)"], "rows": [[-4.4, 1.7, 5.3, "4 Ir at 1.98–2.10 Å", 1.95], [-5.0, 0.9, 2.5, "4 Ir at 1.96–2.05 Å", 1.73], [-3.2, 2.9, 5.5, "4 Ir at 1.96–1.99 Å", 1.57]]}, "structures_in_PBEsol": {"about": "Of the main states. Atoms are given in Å from the guest, with z along the line, and at the core y normal to {111}. The crystal's nearest neighbours are 2.71 Å apart. An interstitial's clean site is the six nearest atoms of the clean cell. A Löwdin charge depends on its basis, and suits only a comparison of the two places.", "clean_core": {"atoms_unlike_the_crystal's_by_common_neighbour_analysis_in_2.71_ang_of_line": {"hcp": 7, "other": 3}}, "at_the_core": {"ang_from_the_core's_middle": 4.7, "side": "away from the extra half-plane (stretched)", "clean_site's_Voronoi_volume_percent_over_the_crystal's": 5.3, "nearest_atoms": "4 Ir at 1.98–2.10 Å", "host_atoms_that_moved_over_0.3_bonds": 0, "Lowdin_charge_e": -0.63, "moment_added_to_the_cell_muB": 0.0, "atoms": ["O 0.00 0.00 0.00", "Ir 0.16 1.97 0.13", "Ir -1.95 -0.43 -0.01", "Ir 1.40 -0.49 1.42", "Ir 1.41 -0.52 -1.46", "Ir 0.88 -2.73 -0.12", "Ir 0.15 1.72 -2.57", "Ir -1.35 -2.62 1.27", "Ir -1.77 -0.34 2.70", "Ir -1.77 -0.34 -2.71", "Ir -2.33 1.89 -1.28", "Ir -1.36 -2.61 -1.43", "Ir 0.12 1.77 2.80", "Ir -2.33 1.90 1.42", "Ir 2.70 1.77 -1.19", "Ir 2.73 1.78 1.53", "Ir 3.73 -0.39 0.03", "Ir 0.86 -2.72 2.60", "Ir 0.87 -2.75 -2.82"]}, "in_the_perfect_crystal": {"nearest_atoms": "4 Ir at 1.93 Å", "host_atoms_that_moved_over_0.3_bonds": 0, "Lowdin_charge_e": -0.57, "moment_added_to_the_cell_muB": 0.0, "atoms": ["O 0.00 0.00 0.00", "Ir 0.02 1.93 0.00", "Ir -1.81 -0.66 0.00", "Ir 0.95 -0.67 1.54", "Ir 0.95 -0.67 -1.54", "Ir -2.33 1.65 1.35", "Ir -2.33 1.64 -1.35", "Ir -1.54 -0.58 2.70", "Ir 0.03 1.65 2.70", "Ir -1.54 -0.58 -2.70", "Ir 0.03 1.65 -2.71", "Ir -0.76 -2.79 -1.35", "Ir 2.37 1.65 1.35", "Ir 2.37 1.65 -1.36", "Ir -0.76 -2.79 1.35", "Ir 3.17 -0.57 0.00", "Ir 1.60 -2.80 0.00"]}}, "run_times": ["PBEsol relaxation of the host alone in the dipole's cell, with a search for lower electronic states, in our DFT code (630 atoms): 256 s on one H200.", "a search of a defect's sites and shapes, with the learned potential PET-MAD, 2 runs (243 to 630 atoms): 501 to 669 s each on 16 vCPUs (AMD EPYC).", "PBEsol relaxation of the defect in the dipole's cell, with a search for lower electronic states, in our DFT code, 3 runs (631 atoms): 206 to 230 s each on one H100.", "PBEsol single point of the host alone in the dipole's cell, on a finer mesh, in our DFT code, 2 runs (630 atoms): 245 to 369 s each on one H200.", "PBEsol single point of the defect in the dipole's cell, on a finer mesh, in our DFT code, which lacked memory, which ended unfinished: 537 s on 32 vCPUs (AMD EPYC).", "PBEsol single point of the defect in the dipole's cell, on a finer mesh, in our DFT code (631 atoms): 491 s on one H100.", "r²SCAN single point of the defect in the dipole's cell, with a search for lower electronic states, in our DFT code (631 atoms): 289 s on one H100.", "r²SCAN single point of the host alone in the dipole's cell, with a search for lower electronic states, in our DFT code (630 atoms): 294 s on one H200.", "RPBE single point of the defect in the dipole's cell, with a search for lower electronic states, in our DFT code (631 atoms): 179 s on one H100.", "RPBE single point of the host alone in the dipole's cell, with a search for lower electronic states, in our DFT code (630 atoms): 198 s on one H200.", "PBEsol relaxation of the host alone in the perfect supercell, with a search for lower electronic states, in our DFT code (243 atoms): 751 s on 16 vCPUs (AMD EPYC).", "PBEsol relaxation of the defect in the perfect supercell, with a search for lower electronic states, in our DFT code (244 atoms): 1,121 s on 16 vCPUs (AMD EPYC).", "PBEsol single point of the host alone in the perfect supercell, on a finer mesh, in our DFT code (243 atoms): 41 s on one H200.", "PBEsol single point of the defect in the perfect supercell, on a finer mesh, in our DFT code (244 atoms): 39 s on one H200.", "r²SCAN single point of the defect in the perfect supercell, with a search for lower electronic states, in our DFT code (244 atoms): 1,124 s on 16 vCPUs (AMD EPYC).", "r²SCAN single point of the host alone in the perfect supercell, with a search for lower electronic states, in our DFT code (243 atoms): 1,219 s on 16 vCPUs (AMD EPYC).", "RPBE single point of the defect in the perfect supercell, with a search for lower electronic states, in our DFT code (244 atoms): 799 s on 16 vCPUs (AMD EPYC).", "RPBE single point of the host alone in the perfect supercell, with a search for lower electronic states, in our DFT code (243 atoms): 890 s on 16 vCPUs (AMD EPYC)."]}